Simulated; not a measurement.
{"formula": "Mn3Ge", "space_group": "Pmmn", "property": "a calculation that gave no result", "of": {"calculation": "magnetocrystalline anisotropy", "settings": {"functional": "r2SCAN", "self-consistent": false}}, "method": {"name": "magnetocrystalline anisotropy, for the crystal as relaxed in r²SCAN", "program": "dft"}, "notes": ["The remaining notes are on the crystal's structure and ground state.", "r²SCAN can give a metal moments that are too large, or that the real one lacks, and can choose the wrong order.", "r²SCAN's large moments on Mn made several metals' volumes over 5% too large in our tests."], "caution": "The crystal's structure or ground state is in some doubt; see the notes after the results.", "structure": {"origin_choice": 2, "cell": {"a": 4.453, "b": 5.31, "c": 4.614}, "sites": [["Mn", "2a", 0.25, 0.25, 0.174], ["Mn", "4e", 0.25, 0.5011, 0.6777], ["Ge", "2b", 0.25, 0.75, 0.186]], "relaxed_in": "r²SCAN", "starting_structure": "a guess, made by putting other elements into a known structure and scaling its cell"}, "ground_state": {"method": "r²SCAN", "program": "dft", "energy_above_hull_meV_per_atom": 24, "magnetic_order": "ferrimagnetic"}, "notes_on_the_results": {"notes": ["The anisotropy is not settled, since the spins' response to spin–orbit coupling comes out unstable. An unstable response may be the method's fault, or the calculated collinear order may be no minimum.", "The remaining notes are on the crystal's structure and ground state.", "Another structure of this formula, one from our own calculations in space group I4/mmm, lies 17 meV per atom below the crystal."]}, "run_times": {"this_calculation": ["r²SCAN single point with force-theorem magnetic anisotropy, stopped by an error, 3 runs (8 atoms, 432 k-points, spin-polarised): 31 to 63 s each on 16 vCPUs (AMD EPYC), summing to 2.2 min."]}}